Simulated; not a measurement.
{"material": "Cmcm Ta₃N₅(110) on Pnma CaTiO₃(010)", "family": "junctions of semiconductors and insulators", "design": {"substrate": "CaTiO3", "film": "Ta3N5", "fit": 1}, "method": "One abrupt interface between two stoichiometric slabs in vacuum, at 0 K, with the film strained to the substrate. Indices are on the axes of each space group's standard setting. Each crystal was relaxed beforehand in r²SCAN+rVV10 in VASP. The learned potential PET-MAD ranked its faces and endings, and with D3 chose the arrangement, and but for magnetic metals and some other magnets set the film's thinning and inner displacements and each slab's far face, which DFT holds as they are. r²SCAN+rVV10 in our DFT code (PAW, 480 eV, dipole correction) relaxed up to 6 Å on each side of the interface, and the same atoms of each slab alone, for up to three pairs of endings. The values are those of the pair with the highest work of separation less the cost of its two cuts, which is the potential's less what the bare slabs gain in DFT. Band edges are those of the unstrained bulk crystals in HSE06, plus any spin–orbit shift from r²SCAN in VASP, lined up by the atoms' potentials in each slab's middle, and followed to the interface along any field there.", "check_against_measurements": {"summary": "The valence offsets were compared with published measurements on 103 pairs, whatever face was measured, and the conduction offsets on 40, many of them derived from measured gaps. They were 0.91 and 0.93 eV off (root mean square). Half of the valence offsets were within 0.38 eV, but 19 missed by over 1 eV, and the worst by 3.9 eV. Sorted afterwards, those with a face that is said to be made neutral by a partly filled plane, or with a warning of a field, did no better than predicting no change, and those with a gap of over 6 eV were about 1.2 eV off. The work and the dipole are unchecked. About a fifth of the library was added after this comparison: most of its magnets, ordered alloys and semimetals, every crystal of over 24 atoms, and those with Pr, Nd or a noble gas.", "properties": {"valence offset": {"bar": "missed, with a mean error in a change of 0.92 eV, against a bar of 0.35 and 1.76 for predicting no change", "least_change_taken_as_resolved": "0.95 eV"}, "conduction offset": {"bar": "missed, with a mean error in a change of 0.70 eV, against a bar of 0.35 and 1.42 for predicting no change", "least_change_taken_as_resolved": "0.95 eV"}}}, "known_limit": "Our DFT code often warns that a k-mesh, which is shifted off Γ, lacks the crystal's symmetry. For 107 bulk crystals with that warning, the HSE06 gaps were within 0.1 eV of VASP's. Its effect on the slabs is untested.", "warnings": ["Nothing tests how far the two crystals would react in time, or whether this interface could be grown. Other faces, endings or oxygen contents can give very different values."], "substrate": {"formula": "CaTiO3", "space_group": "Pnma", "lattice_lengths_A": [5.444, 7.62, 5.363], "face": "(010)", "cells_in_the_ending": 1, "outer_planes_before_relaxing": "O₂, Ti₂ at 0.3 Å, O₂ at 0.6 Å, Ca₂O₂ at 2.2 Å", "on_the_relaxed_bare_face": "each element's outermost atom lies at a depth of 0.0 Å for O, 0.4 Å for Ti and 2.0 Å for Ca", "hse06_gap_eV": 3.93, "r2scan_rvv10_gap_without_spin_orbit_coupling_eV": 2.82, "spin_orbit_coupling_included": false, "bare_ionisation_energy_eV": 7.65, "bare_electron_affinity_eV": 3.73}, "film": {"formula": "Ta3N5", "space_group": "Cmcm", "lattice_lengths_A": [3.874, 10.24, 10.272], "face": "(110)", "cells_in_the_ending": 1, "outer_planes_before_relaxing": "N₃, Ta₃ at 0.6 Å, N₂ at 0.9 Å, N₂ at 1.3 Å", "on_the_relaxed_bare_face": "each element's outermost atom lies at a depth of 0.0 Å for N and 0.5 Å for Ta", "note": "The lattice lengths are the unstrained crystal's, and the bare levels the strained film's.", "hse06_gap_eV": 2.24, "r2scan_rvv10_gap_without_spin_orbit_coupling_eV": 1.58, "spin_orbit_coupling_included": true, "bare_ionisation_energy_eV": 6.2, "bare_electron_affinity_eV": 3.96}, "fit": "1 cell of Ta₃N₅(110) on 2 of CaTiO₃(010), with [1-10] along [100], in 58.4 Å² and 212 atoms; the film is strained by +4.4% and −0.5% in the plane and −1.3% along its normal", "values": {"valence_offset_eV": 1.84, "conduction_offset_eV": 0.15, "work_of_separation_J_per_m2": 1.82, "shortest_distance_across_A": 1.93, "interface_dipole_eV": 0.38, "alignment": "staggered (type II), with the lower conduction edge in CaTiO₃ and the higher valence edge in Ta₃N₅"}, "standard_errors": {}, "definitions": {"valence_offset_eV": "The film's valence edge less the substrate's.", "conduction_offset_eV": "The film's conduction edge less the substrate's.", "work_of_separation_J_per_m2": "The energy to part the interface into two relaxed slabs, with the film still strained.", "shortest_distance_across_A": "The shortest distance between an atom of the substrate and one of the film.", "interface_dipole_eV": "How far joining raises the film's levels against the substrate's, from where a common vacuum level puts them."}, "search": ["the learned potential PET-MAD, with D3's dispersion, relaxed 32 placings of 2 pairs of endings, and has a work of separation of 1.85 J/m² for this one", "CaTiO₃ ends, before relaxing and in one cell of its face, in O₂, Ti₂ at 0.3 Å, O₂ at 0.6 Å, Ca₂O₂ at 2.2 Å", "Ta₃N₅ ends, before relaxing and in one cell of its face, in N₃, Ta₃ at 0.6 Å, N₂ at 0.9 Å, N₂ at 1.3 Å"], "other_endings": ["in the same DFT with CaTiO₃ ending in Ca₂O₂, O₂ at 1.6 Å, Ti₂ at 1.9 Å, O₂ at 2.2 Å, which ranks 0.38 J/m² behind: valence offset +1.82 eV, conduction offset +0.13 eV, dipole +2.75 eV and work of separation 1.43 J/m², with a bare ionisation energy of 5.27 eV for CaTiO₃ and Ta–O nearest across (its joined cell's furthest atom, of O, moved 0.63 Å)"], "bonding": "shortest distance across 1.93 Å (N–Ti, the film's atom first); contacts within 1.17 times their covalent radii and 0.7 Å of both atoms' shortest: N–Ti 5.1 per nm² at 1.93–2.31 Å, Ta–O 5.1 per nm² at 1.98–2.09 Å", "structure": {"cell_A": [[0.0, 5.444, 0.0], [-10.725, 0.0, 0.0], [0.0, 0.0, 56.0]], "symbols": "Ca Ca O O O O Ti Ti O O Ca Ca O O O O Ti Ti O O Ca Ca O O O O Ti Ti O O Ca Ca O O O O Ti Ti O O Ca Ca O O O O Ti Ti O O Ca Ca O O O O Ti Ti O O Ca Ca O O O O Ti Ti O O Ca Ca O O O O Ti Ti O O Ca Ca O O O O Ti Ti O O Ca Ca O O O O Ti Ti O O N N N Ta Ta Ta N N N N Ta Ta Ta N N N N N N Ta Ta Ta N N N N Ta Ta Ta N N N N N N Ta Ta Ta N N N N Ta Ta Ta N N N N N N Ta Ta Ta N N N N Ta Ta Ta N N N N N N Ta Ta Ta N N N N Ta Ta Ta N N N N N N Ta Ta Ta N N N N Ta Ta Ta N N N N N N Ta Ta Ta N N N N Ta Ta Ta N N N", "substrate_atoms": 100, "positions_from_the_learned_potential_A": [[-2.59, 0.26, 6.91], [-5.45, 2.98, 6.91], [-2.34, 2.59, 6.7], [-0.34, 5.31, 6.7], [-4.27, 1.6, 8.32], [-3.78, 4.32, 8.32], [-5.36, 0.05, 8.56], [-2.68, 2.78, 8.55], [-1.09, 3.81, 8.87], [-1.59, 1.09, 8.87], [-2.65, 5.23, 10.54], [-0.03, 2.51, 10.54], [-3.08, 2.82, 10.52], [-4.97, 0.1, 10.51], [-1.56, 1.14, 12.1], [-1.12, 3.86, 12.1], [-2.68, 2.72, 12.4], [-5.36, 0.0, 12.4], [-3.8, 4.3, 12.71], [-4.24, 1.58, 12.71], [-2.73, 0.22, 14.31], [-5.32, 2.95, 14.31], [-2.27, 2.62, 14.31], [-0.41, 5.34, 14.31], [-4.24, 1.58, 15.91], [-3.8, 4.3, 15.91], [-5.36, 0.0, 16.21], [-2.68, 2.72, 16.21], [-1.12, 3.86, 16.52], [-1.56, 1.14, 16.52], [-2.64, 5.22, 18.12], [-0.04, 2.5, 18.12], [-3.09, 2.82, 18.12], [-4.95, 0.1, 18.12], [-1.58, 1.2, 19.8], [-1.12, 3.85, 19.7], [-2.73, 2.69, 19.95], [-5.33, 5.34, 20.01], [-3.74, 4.36, 20.21], [-4.23, 1.62, 20.4], [-2.73, 0.1, 21.94], [-5.27, 2.81, 22.14], [-2.4, 2.94, 22.07], [-0.47, 5.28, 21.85], [-4.01, 1.33, 23.52], [-3.98, 3.92, 24.29], [-5.43, 0.22, 23.89], [-2.47, 2.62, 23.85], [-0.93, 3.75, 24.31], [-1.43, 1.12, 23.91], [-7.95, 0.26, 6.91], [-0.09, 2.98, 6.91], [-7.7, 2.59, 6.7], [-5.7, 5.31, 6.7], [-9.63, 1.6, 8.32], [-9.14, 4.32, 8.32], [-10.72, 0.05, 8.56], [-8.04, 2.78, 8.55], [-6.45, 3.81, 8.87], [-6.95, 1.09, 8.87], [-8.02, 5.23, 10.54], [-5.39, 2.51, 10.54], [-8.44, 2.82, 10.52], [-10.33, 0.1, 10.51], [-6.92, 1.14, 12.1], [-6.48, 3.86, 12.1], [-8.04, 2.72, 12.4], [0.0, 0.0, 12.4], [-9.17, 4.3, 12.71], [-9.6, 1.58, 12.71], [-8.09, 0.22, 14.31], [-10.68, 2.95, 14.31], [-7.64, 2.62, 14.31], [-5.77, 5.34, 14.31], [-9.6, 1.58, 15.91], [-9.17, 4.3, 15.91], [0.0, 0.0, 16.21], [-8.04, 2.72, 16.21], [-6.48, 3.86, 16.52], [-6.92, 1.14, 16.52], [-8.0, 5.22, 18.12], [-5.41, 2.5, 18.12], [-8.45, 2.82, 18.12], [-10.32, 0.1, 18.12], [-6.9, 1.14, 19.8], [-6.47, 3.91, 19.65], [-8.06, 2.67, 19.99], [-10.7, 5.38, 20.03], [-9.16, 4.31, 20.25], [-9.58, 1.59, 20.3], [-7.94, 0.03, 21.9], [-0.04, 2.88, 21.83], [-7.57, 2.87, 21.84], [-5.58, 5.12, 21.99], [-9.45, 1.44, 23.19], [-9.35, 4.13, 23.17], [-10.58, 0.05, 23.77], [-8.19, 2.75, 23.61], [-7.0, 4.2, 24.24], [-6.73, 1.45, 23.73], [-0.27, 2.71, 49.3], [-4.02, 2.7, 49.29], [-7.51, 3.38, 48.98], [-2.15, 3.53, 48.76], [-5.5, 4.0, 48.62], [-9.51, 4.0, 48.62], [-0.78, 5.06, 48.45], [-3.5, 5.06, 48.44], [-8.94, 0.51, 48.15], [-6.06, 0.5, 48.14], [-4.2, 1.26, 47.85], [-0.09, 1.26, 47.85], [-7.51, 1.8, 47.6], [-2.14, 2.33, 47.31], [-9.4, 3.01, 47.06], [-5.62, 3.0, 47.06], [-0.27, 1.14, 45.76], [-4.01, 1.14, 45.75], [-7.51, 1.78, 45.52], [-2.14, 2.17, 45.3], [-5.43, 2.76, 45.09], [-9.57, 2.76, 45.08], [-0.71, 3.58, 44.74], [-3.56, 3.58, 44.74], [-8.93, 4.5, 44.47], [-6.07, 4.49, 44.46], [-4.2, 5.32, 44.17], [-0.09, 5.33, 44.17], [-7.51, 0.47, 43.95], [-2.14, 0.83, 43.81], [-9.37, 1.51, 43.55], [-5.64, 1.51, 43.56], [-0.27, 5.22, 42.16], [-4.01, 5.21, 42.16], [-7.51, 0.45, 41.91], [-2.14, 0.82, 41.77], [-5.46, 1.41, 41.55], [-9.56, 1.4, 41.54], [-0.72, 2.23, 41.24], [-3.57, 2.23, 41.25], [-8.93, 3.13, 40.9], [-6.07, 3.13, 40.89], [-4.2, 3.96, 40.59], [-0.09, 3.96, 40.59], [-7.51, 4.55, 40.37], [-2.14, 4.91, 40.23], [-9.37, 0.15, 39.98], [-5.64, 0.15, 39.98], [-0.27, 3.86, 38.59], [-4.01, 3.85, 38.59], [-7.51, 4.53, 38.33], [-2.14, 4.9, 38.19], [-5.46, 0.04, 37.97], [-9.56, 0.04, 37.97], [-0.72, 0.87, 37.67], [-3.57, 0.87, 37.67], [-8.93, 1.77, 37.32], [-6.07, 1.76, 37.31], [-4.2, 2.59, 37.01], [-0.09, 2.6, 37.02], [-7.51, 3.18, 36.8], [-2.14, 3.55, 36.66], [-9.37, 4.23, 36.4], [-5.64, 4.23, 36.4], [-0.27, 2.5, 35.01], [-4.01, 2.49, 35.01], [-7.51, 3.17, 34.76], [-2.14, 3.53, 34.62], [-5.46, 4.12, 34.4], [-9.56, 4.12, 34.39], [-0.72, 4.95, 34.09], [-3.57, 4.95, 34.1], [-8.93, 0.41, 33.75], [-6.07, 0.4, 33.74], [-4.2, 1.23, 33.44], [-0.09, 1.24, 33.44], [-7.51, 1.82, 33.22], [-2.14, 2.19, 33.08], [-9.37, 2.86, 32.83], [-5.64, 2.87, 32.83], [-0.27, 1.13, 31.43], [-4.01, 1.12, 31.44], [-7.51, 1.8, 31.18], [-2.14, 2.17, 31.04], [-5.46, 2.76, 30.82], [-9.56, 2.76, 30.82], [-0.71, 3.59, 30.53], [-3.58, 3.57, 30.52], [-8.92, 4.51, 30.22], [-6.09, 4.48, 30.2], [-4.26, 5.3, 29.91], [-0.06, 5.31, 29.88], [-7.57, 0.49, 29.62], [-2.1, 0.82, 29.54], [-9.35, 1.54, 29.2], [-5.68, 1.48, 29.26], [-0.18, 5.16, 27.89], [-4.03, 5.25, 27.95], [-7.62, 0.33, 27.55], [-2.09, 0.8, 27.55], [-5.32, 1.38, 27.29], [-9.52, 1.31, 27.06], [-0.68, 2.2, 27.04], [-3.51, 2.18, 26.81], [-8.88, 2.95, 26.1], [-6.02, 3.16, 26.85], [-4.06, 4.05, 26.31], [-0.3, 3.97, 26.31], [-7.37, 4.32, 26.18], [-2.17, 4.71, 26.3], [-9.76, 0.06, 25.54], [-5.52, 0.09, 25.8]], "relaxed_positions_A": [[-2.59, 0.26, 6.91], [-5.45, 2.98, 6.91], [-2.34, 2.59, 6.7], [-0.34, 5.31, 6.7], [-4.27, 1.6, 8.32], [-3.78, 4.32, 8.32], [-5.36, 0.05, 8.56], [-2.68, 2.78, 8.55], [-1.09, 3.81, 8.87], [-1.59, 1.09, 8.87], [-2.65, 5.23, 10.54], [-0.03, 2.51, 10.54], [-3.08, 2.82, 10.52], [-4.97, 0.1, 10.51], [-1.56, 1.14, 12.1], [-1.12, 3.86, 12.1], [-2.68, 2.72, 12.4], [-5.36, 0.0, 12.4], [-3.8, 4.3, 12.71], [-4.24, 1.58, 12.71], [-2.73, 0.22, 14.31], [-5.32, 2.95, 14.31], [-2.27, 2.62, 14.31], [-0.41, 5.34, 14.31], [-4.24, 1.58, 15.91], [-3.8, 4.3, 15.91], [-5.36, 0.0, 16.21], [-2.68, 2.72, 16.21], [-1.12, 3.86, 16.52], [-1.56, 1.14, 16.52], [-2.64, 5.22, 18.12], [-0.04, 2.5, 18.12], [-3.09, 2.82, 18.12], [-4.95, 0.1, 18.12], [-1.58, 1.2, 19.8], [-1.12, 3.85, 19.7], [-2.73, 2.69, 19.96], [-5.34, 5.35, 20.02], [-3.73, 4.37, 20.2], [-4.23, 1.63, 20.4], [-2.74, 0.09, 21.94], [-5.31, 2.81, 22.13], [-2.41, 2.96, 22.06], [-0.48, 5.28, 21.86], [-4.01, 1.35, 23.53], [-3.97, 3.93, 24.32], [-5.44, 0.24, 23.9], [-2.49, 2.62, 23.84], [-0.97, 3.75, 24.32], [-1.43, 1.13, 23.9], [-7.95, 0.26, 6.91], [-0.09, 2.98, 6.91], [-7.7, 2.59, 6.7], [-5.7, 5.31, 6.7], [-9.63, 1.6, 8.32], [-9.14, 4.32, 8.32], [-10.72, 0.05, 8.56], [-8.04, 2.78, 8.55], [-6.45, 3.81, 8.87], [-6.95, 1.09, 8.87], [-8.02, 5.23, 10.54], [-5.39, 2.51, 10.54], [-8.44, 2.82, 10.52], [-10.33, 0.1, 10.51], [-6.92, 1.14, 12.1], [-6.48, 3.86, 12.1], [-8.04, 2.72, 12.4], [0.0, 0.0, 12.4], [-9.17, 4.3, 12.71], [-9.6, 1.58, 12.71], [-8.09, 0.22, 14.31], [-10.68, 2.95, 14.31], [-7.64, 2.62, 14.31], [-5.77, 5.34, 14.31], [-9.6, 1.58, 15.91], [-9.17, 4.3, 15.91], [0.0, 0.0, 16.21], [-8.04, 2.72, 16.21], [-6.48, 3.86, 16.52], [-6.92, 1.14, 16.52], [-8.0, 5.22, 18.12], [-5.41, 2.5, 18.12], [-8.45, 2.82, 18.12], [-10.32, 0.1, 18.12], [-6.89, 1.13, 19.81], [-6.46, 3.9, 19.66], [-8.05, 2.67, 20.04], [-10.7, 5.38, 20.04], [-9.16, 4.33, 20.25], [-9.58, 1.59, 20.31], [-7.94, 0.02, 21.92], [-0.04, 2.87, 21.84], [-7.59, 2.86, 21.86], [-5.56, 5.13, 22.0], [-9.44, 1.43, 23.22], [-9.36, 4.11, 23.18], [-10.59, 0.05, 23.77], [-8.23, 2.75, 23.73], [-7.0, 4.22, 24.23], [-6.72, 1.49, 23.73], [-0.28, 2.71, 49.3], [-4.02, 2.71, 49.3], [-7.51, 3.38, 48.99], [-2.15, 3.53, 48.77], [-5.51, 4.0, 48.63], [-9.52, 4.0, 48.63], [-0.79, 5.07, 48.45], [-3.51, 5.06, 48.45], [-8.95, 0.51, 48.16], [-6.07, 0.51, 48.15], [-4.2, 1.26, 47.86], [-0.1, 1.27, 47.86], [-7.51, 1.81, 47.61], [-2.15, 2.33, 47.32], [-9.4, 3.01, 47.07], [-5.62, 3.01, 47.07], [-0.28, 1.15, 45.76], [-4.02, 1.15, 45.76], [-7.52, 1.79, 45.53], [-2.15, 2.18, 45.3], [-5.44, 2.76, 45.09], [-9.58, 2.76, 45.09], [-0.72, 3.59, 44.75], [-3.57, 3.58, 44.75], [-8.93, 4.5, 44.48], [-6.08, 4.49, 44.47], [-4.2, 5.32, 44.17], [-0.1, 5.33, 44.18], [-7.52, 0.47, 43.96], [-2.15, 0.84, 43.82], [-9.38, 1.51, 43.56], [-5.65, 1.52, 43.56], [-0.28, 5.23, 42.17], [-4.01, 5.22, 42.17], [-7.51, 0.45, 41.92], [-2.15, 0.82, 41.78], [-5.46, 1.41, 41.56], [-9.56, 1.41, 41.55], [-0.72, 2.24, 41.25], [-3.58, 2.24, 41.26], [-8.93, 3.14, 40.91], [-6.08, 3.13, 40.9], [-4.2, 3.96, 40.6], [-0.1, 3.97, 40.6], [-7.52, 4.55, 40.38], [-2.15, 4.92, 40.24], [-9.38, 0.15, 39.98], [-5.65, 0.15, 39.99], [-0.28, 3.86, 38.59], [-4.01, 3.85, 38.59], [-7.51, 4.54, 38.34], [-2.15, 4.9, 38.2], [-5.46, 0.05, 37.98], [-9.56, 0.04, 37.98], [-0.72, 0.87, 37.68], [-3.58, 0.87, 37.68], [-8.93, 1.77, 37.33], [-6.08, 1.77, 37.32], [-4.2, 2.6, 37.02], [-0.1, 2.6, 37.03], [-7.52, 3.19, 36.81], [-2.15, 3.55, 36.67], [-9.38, 4.23, 36.41], [-5.65, 4.23, 36.41], [-0.28, 2.5, 35.02], [-4.01, 2.49, 35.02], [-7.51, 3.17, 34.76], [-2.15, 3.54, 34.62], [-5.46, 4.13, 34.41], [-9.56, 4.12, 34.4], [-0.72, 4.96, 34.1], [-3.58, 4.95, 34.11], [-8.93, 0.41, 33.75], [-6.08, 0.41, 33.74], [-4.2, 1.23, 33.45], [-0.1, 1.24, 33.45], [-7.52, 1.83, 33.23], [-2.15, 2.19, 33.09], [-9.38, 2.87, 32.83], [-5.65, 2.87, 32.84], [-0.28, 1.14, 31.44], [-4.01, 1.13, 31.44], [-7.51, 1.81, 31.19], [-2.15, 2.18, 31.05], [-5.46, 2.76, 30.83], [-9.56, 2.76, 30.83], [-0.71, 3.59, 30.52], [-3.58, 3.58, 30.52], [-8.93, 4.51, 30.22], [-6.1, 4.48, 30.2], [-4.27, 5.3, 29.93], [-0.05, 5.32, 29.89], [-7.58, 0.49, 29.63], [-2.1, 0.83, 29.55], [-9.34, 1.56, 29.19], [-5.7, 1.5, 29.26], [-0.2, 5.19, 27.91], [-4.02, 5.27, 27.96], [-7.64, 0.3, 27.57], [-2.08, 0.86, 27.58], [-5.29, 1.41, 27.3], [-9.5, 1.32, 27.03], [-0.64, 2.22, 27.02], [-3.51, 2.22, 26.84], [-8.76, 2.84, 25.97], [-6.0, 3.17, 26.84], [-4.07, 4.08, 26.33], [-0.4, 4.02, 26.31], [-7.34, 4.33, 26.17], [-2.19, 4.8, 26.28], [-9.77, -0.0, 25.56], [-5.53, 0.11, 25.83]], "largest_force_eV_per_A": 0.056}, "run_times": ["structure search with the learned potential PET-MAD and D3 (212 atoms): 567 s on 16 vCPUs (AMD EPYC).", "r²SCAN+rVV10 potentials and edges of a bulk crystal in our DFT code, 2 runs (16 to 20 atoms): 6 to 10 s each on 16 vCPUs (AMD EPYC).", "HSE06 band edges of a bulk crystal in our DFT code (20 atoms): 12 s on 60 vCPUs (AMD EPYC).", "HSE06 band edges of a bulk crystal in our DFT code (16 atoms): 13 s on 16 vCPUs (AMD EPYC).", "r²SCAN+rVV10 relaxation of a slab in our DFT code, 5 runs (100 to 212 atoms): 94 to 1,668 s each on 16 vCPUs (Intel Xeon).", "r²SCAN+rVV10 single point of a slab in our DFT code, 5 runs (100 to 212 atoms): 31 to 461 s each on 16 vCPUs (AMD EPYC, Intel Xeon)."]}